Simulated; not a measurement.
{"series": "The (11-20) films of TaN (WC type)", "what_changes": "the thickness", "about": "These values are gathered from the members' own records, and the series may have further members that aren't given here. A pair of members is compared in the methods that have both. The methods disagree on it if two put it in opposite orders, each by more than any stated margin, and it's otherwise too close to tell if one is within that margin. Signs are counted likewise. A percentage is null where the mean size is within the margin. Agreement between methods doesn't show that they're right.", "quantities": [{"quantity": "the ballistic conductance per area along [0001], in 1/(fΩ m²)", "methods_and_checks": ["Plane-wave DFT in VASP, for perfect, free-standing cuts through the crystal, relaxed in r²SCAN in their shortest repeat, and scaled to each other method's lattice. Sizes are nominal. The ballistic conductance counts the open channels at 300 K, and isn't a resistivity. It hasn't been checked against measurements."], "members": [{"member": "0.44 nm, of Ta3N3", "note": "It has moments in r²SCAN, unlike the bulk in these runs. r²SCAN tends to overestimate a metal's moments, so they may be too large or spurious.", "r²SCAN": 0.822, "PBEsol": 1.07, "RPBE": 0.901}, {"member": "0.73 nm, of Ta5N5", "note": "It has moments in r²SCAN, unlike the bulk in these runs. r²SCAN tends to overestimate a metal's moments, so they may be too large or spurious. The methods differ by over half on the largest moment, which is part of their spread. In r²SCAN and RPBE the conductance changes by over half within 0.1 eV of the chemical potential, so a small error in the levels would move it much.", "r²SCAN": 0.515, "PBEsol": 0.605, "RPBE": 0.505}, {"member": "1.17 nm, of Ta8N8", "note": "It has moments in r²SCAN, unlike the bulk in these runs. r²SCAN tends to overestimate a metal's moments, so they may be too large or spurious. The methods differ by over half on the largest moment, which is part of their spread. In r²SCAN two starts ended in different states of the spins, and this is the lowest that we found.", "r²SCAN": 0.37, "PBEsol": 0.482, "RPBE": 0.388}, {"member": "1.76 nm, of Ta12N12", "note": "It has moments in r²SCAN, unlike the bulk in these runs. r²SCAN tends to overestimate a metal's moments, so they may be too large or spurious.", "r²SCAN": 0.241, "PBEsol": 0.299, "RPBE": 0.251}, {"member": "2.94 nm, of Ta20N20", "note": "It has moments in r²SCAN, unlike the bulk in these runs. r²SCAN tends to overestimate a metal's moments, so they may be too large or spurious.", "r²SCAN": 0.154, "PBEsol": 0.19, "RPBE": 0.161}], "agreement": {"margin": 0.0007, "all methods": {"on_each_member's_sign": {"agree": 5, "disagree": 0}, "on_each_pair's_order": {"agree": 10, "disagree": 0}}, "PBEsol against r²SCAN": {"on_each_member's_sign": {"agree": 5, "disagree": 0}, "on_each_pair's_order": {"agree": 10, "disagree": 0}, "mean_difference": 0.109, "mean_absolute_difference_as_percent_of_the_mean_size": 25.9, "mean_absolute_difference_in_changes_between_members_as_percent_of_their_mean_size": 29.7}, "RPBE against r²SCAN": {"on_each_member's_sign": {"agree": 5, "disagree": 0}, "on_each_pair's_order": {"agree": 10, "disagree": 0}, "mean_difference": 0.0208, "mean_absolute_difference_as_percent_of_the_mean_size": 5.9, "mean_absolute_difference_in_changes_between_members_as_percent_of_their_mean_size": 11.7}}}, {"quantity": "the ballistic conductance per area along [1-100], in 1/(fΩ m²)", "methods_and_checks": ["Plane-wave DFT in VASP, for perfect, free-standing cuts through the crystal, relaxed in r²SCAN in their shortest repeat, and scaled to each other method's lattice. Sizes are nominal. The ballistic conductance counts the open channels at 300 K, and isn't a resistivity. It hasn't been checked against measurements."], "members": [{"member": "0.44 nm, of Ta3N3", "note": "It has moments in r²SCAN, unlike the bulk in these runs. r²SCAN tends to overestimate a metal's moments, so they may be too large or spurious.", "r²SCAN": 0.485, "PBEsol": 0.712, "RPBE": 0.555}, {"member": "0.73 nm, of Ta5N5", "note": "It has moments in r²SCAN, unlike the bulk in these runs. r²SCAN tends to overestimate a metal's moments, so they may be too large or spurious. The methods differ by over half on the largest moment, which is part of their spread. In r²SCAN and RPBE the conductance changes by over half within 0.1 eV of the chemical potential, so a small error in the levels would move it much.", "r²SCAN": 0.128, "PBEsol": 0.219, "RPBE": 0.115}, {"member": "1.17 nm, of Ta8N8", "note": "It has moments in r²SCAN, unlike the bulk in these runs. r²SCAN tends to overestimate a metal's moments, so they may be too large or spurious. The methods differ by over half on the largest moment, which is part of their spread. In r²SCAN two starts ended in different states of the spins, and this is the lowest that we found.", "r²SCAN": 0.156, "PBEsol": 0.284, "RPBE": 0.155}, {"member": "1.76 nm, of Ta12N12", "note": "It has moments in r²SCAN, unlike the bulk in these runs. r²SCAN tends to overestimate a metal's moments, so they may be too large or spurious.", "r²SCAN": 0.106, "PBEsol": 0.151, "RPBE": 0.106}, {"member": "2.94 nm, of Ta20N20", "note": "It has moments in r²SCAN, unlike the bulk in these runs. r²SCAN tends to overestimate a metal's moments, so they may be too large or spurious.", "r²SCAN": 0.0797, "PBEsol": 0.105, "RPBE": 0.0759}], "agreement": {"margin": 0.001, "all methods": {"on_each_member's_sign": {"agree": 5, "disagree": 0}, "on_each_pair's_order": {"agree": 10, "disagree": 0}}, "PBEsol against r²SCAN": {"on_each_member's_sign": {"agree": 5, "disagree": 0}, "on_each_pair's_order": {"agree": 10, "disagree": 0}, "mean_difference": 0.103, "mean_absolute_difference_as_percent_of_the_mean_size": 54.1, "mean_absolute_difference_in_changes_between_members_as_percent_of_their_mean_size": 56.5}, "RPBE against r²SCAN": {"on_each_member's_sign": {"agree": 5, "disagree": 0}, "on_each_pair's_order": {"agree": 10, "disagree": 0}, "mean_difference": 0.0104, "mean_absolute_difference_as_percent_of_the_mean_size": 9.2, "mean_absolute_difference_in_changes_between_members_as_percent_of_their_mean_size": 19.7}}}, {"quantity": "the excess energy over the bulk and any surplus element, for the nominal surface, as a mean of both faces, in J/m²", "methods_and_checks": ["Plane-wave DFT in VASP, for perfect, free-standing cuts through the crystal, relaxed in r²SCAN in their shortest repeat, and scaled to each other method's lattice. Sizes are nominal. The ballistic conductance counts the open channels at 300 K, and isn't a resistivity. It hasn't been checked against measurements."], "members": [{"member": "0.44 nm, of Ta3N3", "note": "It has moments in r²SCAN, unlike the bulk in these runs. r²SCAN tends to overestimate a metal's moments, so they may be too large or spurious.", "r²SCAN": 3.37, "PBEsol": 3.49, "RPBE": 2.84}, {"member": "0.73 nm, of Ta5N5", "note": "It has moments in r²SCAN, unlike the bulk in these runs. r²SCAN tends to overestimate a metal's moments, so they may be too large or spurious. The methods differ by over half on the largest moment, which is part of their spread. In r²SCAN and RPBE the conductance changes by over half within 0.1 eV of the chemical potential, so a small error in the levels would move it much.", "r²SCAN": 3.36, "PBEsol": 3.45, "RPBE": 2.82}, {"member": "1.17 nm, of Ta8N8", "note": "It has moments in r²SCAN, unlike the bulk in these runs. r²SCAN tends to overestimate a metal's moments, so they may be too large or spurious. The methods differ by over half on the largest moment, which is part of their spread. In r²SCAN two starts ended in different states of the spins, and this is the lowest that we found.", "r²SCAN": 3.37, "PBEsol": 3.47, "RPBE": 2.83}, {"member": "1.76 nm, of Ta12N12", "note": "It has moments in r²SCAN, unlike the bulk in these runs. r²SCAN tends to overestimate a metal's moments, so they may be too large or spurious.", "r²SCAN": 3.37, "PBEsol": 3.47, "RPBE": 2.84}, {"member": "2.94 nm, of Ta20N20", "note": "It has moments in r²SCAN, unlike the bulk in these runs. r²SCAN tends to overestimate a metal's moments, so they may be too large or spurious.", "r²SCAN": 3.37, "PBEsol": 3.47, "RPBE": 2.83}], "agreement": {"margin": 0.03, "all methods": {"on_each_member's_sign": {"agree": 5, "disagree": 0}, "on_each_pair's_order": {"agree": 0, "disagree": 0, "too_close_to_tell": 10}}, "PBEsol against r²SCAN": {"on_each_member's_sign": {"agree": 5, "disagree": 0}, "on_each_pair's_order": {"agree": 0, "disagree": 0, "too_close_to_tell": 10}, "mean_difference": 0.102, "mean_absolute_difference_as_percent_of_the_mean_size": 3.0, "mean_absolute_difference_in_changes_between_members_as_percent_of_their_mean_size": null}, "RPBE against r²SCAN": {"on_each_member's_sign": {"agree": 5, "disagree": 0}, "on_each_pair's_order": {"agree": 0, "disagree": 0, "too_close_to_tell": 10}, "mean_difference": -0.536, "mean_absolute_difference_as_percent_of_the_mean_size": 15.9, "mean_absolute_difference_in_changes_between_members_as_percent_of_their_mean_size": null}}}]}